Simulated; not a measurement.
{"material": "amorphous La₅₁Al₂₉Si₂₀ oxide", "family": "silicate, aluminate and oxynitride glasses", "design": {"Al": 29, "Mg": 0, "Sr": 0, "La": 51, "Y": 0, "Sc": 0, "Ta": 0, "Ti": 0, "nitrogen": 0}, "nominal_atomic_percent": {"La": 19.61, "Al": 11.15, "Si": 7.69, "O": 61.54}, "method": "One small cell of this glass, which a learned potential quenched from the melt. r²SCAN in the DFT code relaxed the atoms without spin, in a cell whose volume the potential had set, and HSE06 was run on the result. A gap lies between a cell's highest filled and lowest empty levels at Γ, so tail and defect states count. The formation energy is from the elements' crystals and O₂ and N₂ molecules, with no correction. The quench is many orders of magnitude faster than any real melt's, and the glass has no hydrogen or pores, so a deposited film may be denser or lighter. This composition may crystallise or unmix when it is really melted.", "check_against_measurements": "None of these values has been checked against measurements.", "atoms_in_the_cell": {"Al": 9, "La": 15, "O": 48, "Si": 6}, "shows_crystalline_order": false, "formation_energy_ev_per_atom": -3.398, "r2scan_gap_ev": 4.141, "hse06_gap_ev": 5.192, "relaxation": {"converged": true, "steps": 7, "energy_change_ev": -0.092, "largest_force_left_ev_per_angstrom": 0.019}, "structure_from_the_learned_potential": {"cubic_cell_side_angstrom": 10.467, "positions_angstrom": {"Al": [[5.198, 7.758, 1.11], [4.074, 3.188, 6.82], [8.193, 1.738, 9.991], [8.872, 2.012, 2.23], [2.688, 7.913, 2.885], [0.196, 0.454, 9.014], [4.612, 8.486, 8.668], [2.791, 0.626, 6.094], [3.009, 1.627, 9.232]], "La": [[2.266, 7.263, 6.269], [0.461, 5.651, 2.422], [7.273, 4.981, 1.982], [6.241, 5.408, 6.684], [8.36, 9.181, 7.735], [8.766, 8.873, 1.416], [9.739, 4.593, 9.666], [10.314, 10.255, 5.056], [1.442, 1.888, 1.662], [3.644, 4.986, 10.193], [6.789, 1.839, 5.191], [6.211, 8.244, 4.355], [1.744, 8.33, 10.241], [4.11, 5.051, 3.831], [5.663, 1.898, 1.389]], "O": [[9.085, 6.245, 1.199], [2.583, 2.926, 10.315], [3.524, 1.125, 2.46], [7.488, 2.727, 3.048], [6.334, 5.922, 3.795], [7.87, 10.258, 5.665], [1.243, 8.376, 2.013], [10.171, 0.212, 7.367], [7.805, 5.696, 8.826], [5.927, 6.331, 0.233], [7.743, 7.291, 6.05], [5.195, 9.906, 7.81], [2.085, 9.53, 6.026], [4.33, 4.43, 8.059], [10.224, 7.986, 6.186], [4.717, 1.299, 9.644], [10.107, 9.415, 9.803], [5.582, 2.05, 7.278], [5.856, 7.294, 8.283], [7.24, 0.766, 8.859], [2.623, 3.892, 5.82], [3.074, 7.676, 8.406], [9.938, 3.387, 1.719], [2.099, 6.641, 3.95], [1.703, 1.501, 4.971], [8.063, 0.872, 1.064], [10.25, 4.862, 7.414], [4.914, 4.044, 1.703], [9.596, 5.68, 4.917], [10.028, 0.837, 2.877], [5.848, 0.322, 3.264], [9.029, 8.069, 3.824], [4.254, 0.755, 5.134], [1.855, 0.388, 9.666], [10.464, 3.322, 5.216], [8.065, 3.826, 6.157], [3.011, 1.761, 7.462], [4.442, 8.776, 10.389], [1.362, 5.787, 0.148], [3.769, 9.134, 3.534], [1.865, 3.652, 3.325], [5.149, 3.659, 5.42], [3.802, 6.969, 1.863], [9.885, 1.945, 9.574], [7.495, 3.255, 0.03], [7.657, 8.202, 9.858], [6.538, 8.28, 2.07], [4.507, 6.817, 5.572]], "Si": [[9.156, 7.244, 5.218], [4.255, 0.223, 3.592], [1.571, 3.124, 4.859], [9.565, 4.408, 6.043], [6.906, 6.844, 9.472], [5.676, 0.886, 8.373]]}}, "structure_relaxed_by_dft": {"cubic_cell_side_angstrom": 10.467, "positions_angstrom": {"Al": [[5.195, 7.769, 1.12], [4.065, 3.182, 6.81], [8.21, 1.75, 9.991], [8.874, 2.036, 2.234], [2.709, 7.927, 2.889], [0.187, 0.444, 9.014], [4.606, 8.481, 8.672], [2.788, 0.603, 6.082], [2.997, 1.621, 9.218]], "La": [[2.249, 7.206, 6.279], [0.443, 5.679, 2.424], [7.26, 4.975, 1.974], [6.243, 5.396, 6.7], [8.338, 9.183, 7.718], [8.742, 8.852, 1.409], [9.735, 4.575, 9.671], [10.319, 10.243, 5.066], [1.422, 1.886, 1.682], [3.662, 4.973, 10.202], [6.799, 1.846, 5.184], [6.183, 8.222, 4.38], [1.735, 8.319, 10.237], [4.097, 5.048, 3.82], [5.686, 1.867, 1.373]], "O": [[9.099, 6.296, 1.18], [2.566, 2.921, 10.3], [3.526, 1.12, 2.462], [7.476, 2.742, 3.024], [6.317, 5.914, 3.794], [7.901, 10.261, 5.645], [1.287, 8.424, 2.002], [10.136, 0.197, 7.38], [7.813, 5.716, 8.836], [5.927, 6.338, 0.247], [7.737, 7.277, 6.03], [5.246, 9.887, 7.824], [2.084, 9.507, 6.03], [4.311, 4.414, 8.062], [10.21, 7.985, 6.17], [4.703, 1.288, 9.629], [10.087, 9.42, 9.823], [5.586, 2.047, 7.277], [5.835, 7.269, 8.299], [7.244, 0.774, 8.87], [2.617, 3.88, 5.81], [3.061, 7.697, 8.392], [9.927, 3.407, 1.687], [2.098, 6.665, 3.948], [1.706, 1.485, 4.952], [8.082, 0.886, 1.063], [10.286, 4.891, 7.404], [4.936, 4.021, 1.698], [9.605, 5.678, 4.906], [10.03, 0.883, 2.905], [5.865, 0.363, 3.286], [9.033, 8.037, 3.803], [4.255, 0.74, 5.137], [1.85, 0.373, 9.641], [10.461, 3.307, 5.23], [8.08, 3.848, 6.167], [3.001, 1.748, 7.444], [4.415, 8.765, 10.394], [1.384, 5.794, 0.185], [3.804, 9.143, 3.529], [1.84, 3.643, 3.333], [5.152, 3.674, 5.427], [3.825, 6.955, 1.895], [9.903, 1.942, 9.586], [7.539, 3.28, 0.009], [7.622, 8.223, 9.875], [6.526, 8.312, 2.084], [4.497, 6.824, 5.573]], "Si": [[9.148, 7.235, 5.207], [4.274, 0.234, 3.589], [1.564, 3.106, 4.864], [9.581, 4.414, 6.044], [6.894, 6.847, 9.483], [5.685, 0.885, 8.377]]}}, "run_times": ["a learned potential's quench at 7 K/ps in LAMMPS, 4 melts to a run, 4 runs (398 to 403 atoms): 3,781 to 4,160 s each on 4 vCPUs (AMD EPYC).", "a learned potential's quench of 6 small cells in LAMMPS (78 atoms): 319 s on 4 vCPUs (AMD EPYC).", "r²SCAN relaxation, 6 runs (78 atoms): 37 to 104 s each on 16 vCPUs (AMD EPYC, Intel Xeon).", "r²SCAN single point, 6 runs (78 atoms): 8 to 16 s each on 16 vCPUs (AMD EPYC, Intel Xeon).", "HSE06 single point, 6 runs (78 atoms): 16 to 53 s each on 16 vCPUs (AMD EPYC, Intel Xeon)."]}